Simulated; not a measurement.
{"property": "segregation of a dopant, solute or vacancy to a planar fault", "host": "BP", "host_structure": "zinc-blende", "fault": "coherent twin boundary on (1 1 1)", "guest": "Ge on a site of B, at a charge of +1", "series": ["Guests on sites of B at the coherent twin boundary on (1 1 1) in zinc-blende BP"], "definition": "A segregation energy is that of the cell with the guest at a site, less that with it at the reference, 8.8 Å from the fault's middle. A negative one means that the fault binds the guest. The twin is a rotated one, which keeps the crystal's polarity. The cell has a uniform background of opposite charge, and no free carriers. The record is for this charge alone, which needn't be the stable one. The fault is polar: in r²SCAN an electron's potential energy steps by −0.045 eV across it, as the height rises towards the cation face. So a positive guest lies 0.045 eV higher anywhere above the fault, until free carriers screen the step. Its energies are shifted to count from the crystal on the other side, with the repeated cell's own field taken out. Every method takes r²SCAN's step, so they agree more than they otherwise would. ", "method": "r²SCAN in VASP 6.6.1, with plane waves and PAW, in a fixed periodic cell of 336 sites, in which the faults lie 18 Å apart and the guest 11.1 Å from its images. The learned potential PET-MAD, which knows no charge, relaxed 24 starts, with the guest or its neighbours pushed off each site. r²SCAN relaxed every atom, from each ideal site, shaken and without symmetry. It took the PAW files P, B and Ge_d, and our own optimiser moved the atoms. Any Bader charges are critic2's, on VASP's grid, and any moments are within the PAW spheres. The plane waves had a cutoff of 400 eV, with Gaussian smearing of 0.01 eV, and energies are taken to zero width. The k-mesh was 2×2×1, shifted off Γ. Each final structure was run with and without spin, unless it had closed shells and a gap of over 0.4 eV, and the lower state kept. HSE06 and PBEsol repeated the main sites as single points on r²SCAN's structures, at 400 and 400 eV. The structures were scaled by 0.998 for PBEsol, which brings the pure host to that functional's own volume. HSE06 began from r²SCAN's spin, at the one k-point (¼, ¼, ¼) and with a coarser grid for the orbitals, and its energies add r²SCAN's change from those to its own mesh and grid. There is no spin–orbit coupling, and no vibration or temperature. Neighbours are listed out to 2.39 Å, or to 1.22 times the nearest one's distance if that is more. The clean fault's and the perfect crystal's values are from smaller cells, with their own meshes and cutoffs. VASP's warning BRMIX is harmless where it comes from starting a charged cell with neutral atoms' densities.", "known_errors": "No segregation energy has been checked against a measurement. Wider or longer cells moved ten guests' energies by 0.003 eV (3%) on average, and at most by 0.019. A search with about three times the starts, and harder shakes, changed one of 32 cases drawn at random by over 0.01 eV: an interstitial H, by 0.08. None of those guests had a lone pair. Any checks and tests that are quoted were made in another program, our DFT code, on like cells. On 33 cases in semiconductors, the two programs' segregation energies differed on average by 0.005 eV (2%) in r²SCAN and 0.004 (2%) in HSE06, and at most by 0.04 of 1.5 eV.", "segregation_energy_on_the_site_nearest_the_fault's_middle_eV": {"r2SCAN": -0.089, "HSE06": -0.08, "PBEsol": -0.083}, "agreement": "The methods agree on the sign. They span 0.009, or 11% of their mean size.", "sites": [{"height_ang": -0.99, "segregation_energy_eV": {"r2SCAN": -0.089, "HSE06": -0.08, "PBEsol": -0.083}, "r2SCAN": {"without_the_guest": {"stacking": "hexagonal", "neighbours_ang": "3 P at 1.963, 1 P at 1.986"}, "neighbours_ang": "3 P at 2.206, 1 P at 2.220", "move_off_the_site_ang": 0.01, "bader_charge_e": 0.6, "gap_on_a_mesh_that_misses_the_band_edges_eV": 1.32}}, {"height_ang": 1.65, "segregation_energy_eV": {"r2SCAN": 0.01, "HSE06": 0.013, "PBEsol": 0.015}, "r2SCAN": {"without_the_guest": {"stacking": "cubic", "neighbours_ang": "4 P at 1.963"}, "neighbours_ang": "4 P at 2.207", "move_off_the_site_ang": 0.01, "gap_on_a_mesh_that_misses_the_band_edges_eV": 1.28}}, {"height_ang": -3.61, "segregation_energy_eV": {"r2SCAN": 0.003}, "r2SCAN": {"without_the_guest": {"stacking": "cubic", "neighbours_ang": "4 P at 1.962"}, "neighbours_ang": "4 P at 2.203", "move_off_the_site_ang": 0.01, "bader_charge_e": 0.6, "gap_on_a_mesh_that_misses_the_band_edges_eV": 1.3}}, {"height_ang": 4.26, "segregation_energy_eV": {"r2SCAN": 0.044}, "r2SCAN": {"without_the_guest": {"stacking": "cubic", "neighbours_ang": "4 P at 1.962"}, "neighbours_ang": "4 P at 2.204", "move_off_the_site_ang": 0.01, "bader_charge_e": 0.6, "gap_on_a_mesh_that_misses_the_band_edges_eV": 1.28}}, {"height_ang": 6.88, "segregation_energy_eV": {"r2SCAN": 0.045}, "r2SCAN": {"without_the_guest": {"stacking": "cubic", "neighbours_ang": "4 P at 1.962"}, "neighbours_ang": "4 P at 2.204", "move_off_the_site_ang": 0.01, "bader_charge_e": 0.6, "gap_on_a_mesh_that_misses_the_band_edges_eV": 1.27}}, {"height_ang": -8.84, "role": "the reference", "stands_at_eV": 0.0, "r2SCAN": {"without_the_guest": {"stacking": "cubic", "neighbours_ang": "4 P at 1.962"}, "neighbours_ang": "4 P at 2.204", "move_off_the_site_ang": 0.01, "bader_charge_e": 0.6, "gap_on_a_mesh_that_misses_the_band_edges_eV": 1.26}}], "clean_fault_r2SCAN": {"energy_mJ_per_m2": 18.8, "expansion_along_the_normal_ang": 0.023, "volume_for_each_site_ang3": 11.65}, "perfect_crystal_r2SCAN": {"space_group": "F-43m (216)", "unstrained_cell_to_which_the_indices_refer": {"a_ang": 4.532, "b_ang": 4.532, "c_ang": 4.532, "alpha": 90.0, "beta": 90.0, "gamma": 90.0}, "bulk_modulus_at_fixed_shape_and_sites_GPa": 170, "unstrained_gap_on_its_own_denser_mesh_eV": 1.44}, "structures_r2SCAN": {"about": "The atoms are those nearest the guest, in Å from it, with z along the fault's normal.", "cell_ang": [[9.614, -5.551, 0.0], [0.0, 11.101, 0.0], [0.0, 0.0, 36.678]], "at_a_height_of_-0.99_ang": ["Ge 0.000 0.000 0.000", "P 1.797 1.037 -0.750", "P 0.000 -2.075 -0.749", "P -1.797 1.037 -0.750", "P 0.001 -0.001 2.220", "B 1.632 2.822 -0.009", "B -1.632 2.822 -0.009", "B 3.261 0.001 -0.009", "B -1.629 -2.826 -0.009", "B -3.261 0.001 -0.009", "B 1.629 -2.826 -0.009", "B 1.629 0.940 -2.685", "B 0.001 -1.881 -2.685", "B -1.628 0.940 -2.686", "B -1.633 0.942 2.686", "B 1.634 0.942 2.686", "B 0.001 -1.887 2.686"], "at_the_reference": ["Ge 0.000 0.000 0.000", "P 0.000 -2.074 -0.745", "P 1.796 1.037 -0.745", "P -1.796 1.037 -0.745", "P 0.000 0.000 2.206", "B 1.629 2.823 -0.002", "B -1.630 -2.822 -0.002", "B 3.260 -0.001 -0.002", "B 1.631 -2.822 -0.002", "B -3.260 -0.001 -0.002", "B -1.629 2.823 -0.002", "B -1.634 -0.943 2.667", "B 0.000 1.887 2.667", "B 1.635 -0.943 2.667", "B 1.630 0.940 -2.680", "B 0.000 -1.881 -2.680", "B -1.629 0.940 -2.680"]}, "run_times": ["r²SCAN relaxation of the perfect crystal, in VASP (2 atoms): 55 s on 16 vCPUs (Intel Xeon).", "r²SCAN relaxation of a fault, with single points of it and of the perfect crystal, in VASP, 2 runs (28 to 52 atoms): 239 to 686 s each on 32 vCPUs (AMD EPYC, Intel Xeon).", "a search of a guest's sites and forms on the learned potential PET-MAD (336 atoms): 373 s on 16 vCPUs (AMD EPYC).", "r²SCAN runs of the wide cell without a guest, in VASP, 2 runs (336 atoms): 814 to 25,003 s each on 32 vCPUs (AMD EPYC, Intel Xeon).", "r²SCAN relaxation and single point of a guest at one site, in VASP, 6 runs (336 atoms): 3,871 to 8,087 s each on 32 vCPUs (AMD EPYC, Intel Xeon).", "HSE06 single points on r²SCAN's structures, in VASP, 3 runs (336 atoms): 3,647 to 4,876 s each on 32 vCPUs (AMD EPYC).", "PBEsol search for the perfect crystal's volume, in VASP (2 atoms): 14 s on 16 vCPUs (AMD EPYC).", "PBEsol single points on r²SCAN's structures, in VASP, 3 runs (336 atoms): 755 to 1,473 s each on 32 vCPUs (AMD EPYC)."]}